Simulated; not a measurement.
{"film": "amorphous Ga₂O₃", "defect": "one added Cl", "method": "Plane-wave PAW DFT in our DFT code, at the one k-point (¼, ¼, ¼) and at the film's own fixed lattice. r²SCAN found the structures, with the middle of a smooth cutoff at 330 eV in the searches and then at 540 eV. HSE06, DD-PBE0 and HISS are single points at those structures, at 510 eV. DD-PBE0 has 1/ε∞ = 0.307 of exact exchange, by the film's calculated ε∞, and HISS is a double range-separated hybrid. An even number of electrons was relaxed without spin, and then tested for a lower magnetic state in r²SCAN, but not in the hybrids. \"HSE06, relaxed\" is no single point, but has each structure converged again in HSE06. At each charge DFT relaxed starting structures about the site. Where a first round of those gave a form of the wanted sort, with an even number of electrons, a learned potential proposed more. The lowest form of that sort was taken, which needn't be the lowest in the cell. Where hops were searched, it then settled, step by step, into any lower minimum that it reaches with its charge kept, either over less than 0.2 eV or, if that minimum is no hop away, by a way no higher than its lowest hop. The film wasn't annealed about it. Only the ion Cl⁻ was searched, between the film's atoms or in the place of an O that it pushes out. The first starts lay within about 3.5 Å of the chosen O, and were followed wherever they relaxed to. A hop moves the defect by over 1.5 Å, or changes which anions are bonded to each other. It keeps its charge all the way, and in r²SCAN has a barrier back of at least 0.15 eV. Ways on which the charge leaves for a band weren't aimed at, and don't count. A move of under 2.5 Å counts only if the ion both loses a metal and gains one. Changing places with an O was hardly searched. A hop may only cross the void that it's in, and leaving that can take several times as much, so the lowest doesn't show how mobile it is. A hop's barrier is r²SCAN's highest saddle over the start, with no zero-point energy or correction for images. Where it has several, those within 0.1 eV of that one were tested too, and some lower ones, as where its prefactor is large. Its rate adds the waiting time over any of them that lengthens the wait by a quarter or more in some method. An untested one may still be the slowest. A rate is along that one way, and counts no time in any minimum but the start. A hop's end may fall further. A single hop may be undone, so these aren't the activation energies of diffusion. Rates are from harmonic transition-state theory with quantum modes and no thermal expansion, times Skodje and Truhlar's tunnelling factor for a parabolic barrier. A prefactor is one saddle's rate divided by exp(−barrier/kT), so it includes the zero-point energy, which the barrier leaves out. Every method's rate has r²SCAN's prefactor, in which any other mode within 15 cm⁻¹ of zero counts as 15. A hop is a site's lowest of its sort in r²SCAN, even where the defect would sooner ionise. A site has no value where none of that sort was converged, and may have none where its search suggests a lower one, so those that have one needn't be typical. Nor has it one in a method in which the hop is shallow, with a filled level at its start or a counted saddle over the conduction edge or within 0.3 eV of it. Of a site's hops that end with the same sort of bonds among anions, only the lowest counts, and none does where a lower way was left unjoined. Two sites that lead to one form and hop count once. Each quantity is over the sites that have it in all the methods shown, if there are at least four, and a method that lacks over a fifth of its sites isn't shown. Any groups are by the metals about the defect's anion at the start.", "film's_making": "The film is modelled by 8 cubic, periodic and stoichiometric cells of 180 atoms, with no surface and no hydrogen of their own. A learned potential cooled each from a melt, at 10 K/ps from 1,900 to 700 K, at no pressure. r²SCAN relaxed the cells to zero pressure, though a cube keeps a shear stress of about 1 GPa, and aged them: it put a vacancy (neutral, and +2) or a proton at each O, or a hydride beside each metal atom, relaxed, undid that and relaxed again, and kept any form that was over 0.04 eV lower with no O–O or metal–metal bond. A wider search can still find lower ones. A sputtered or ALD film isn't made so, and its structure may differ.", "known_errors": {"hops": "At 14 sites of seven such defects in two compositions, r²SCAN's search was repeated with about twice the starts and paths. Two, of F and Cl in an O's place, found lower starts and hadn't ended. Of the others' 14 lowest barriers, eight stayed within 0.05 eV, and six fell, by 3 to 23%, so a lower hop is often missed. Converged again in cells four times as large, in r²SCAN at the lower cutoff, 13 barriers moved by 0.06 eV (root mean square; 4% of their mean), and one of them by about 20%. Another, which moves 26 atoms, didn't converge there. At the same structures, 94 r²SCAN barriers, none of them O₂'s, differed in VASP by 0.05 eV (root mean square; 4% of their mean), and the oxide ion's by 9%. Against the RPA at the same structures, 131 barriers of F, Cl, N₂ and the oxide ion differed by 8% in r²SCAN, 4% in HSE06, 5% in DD-PBE0 and 14% in HISS (root mean squares, over their mean of 1.3 eV). These defects' prefactors weren't tested, and nor was the harmonic approximation."}, "lab_check": {"hops": "We know of no measured barrier or rate that is surely this defect's, so these values are unchecked."}, "density_g/cm³": 5.26, "sites": "8 in 8 cells, each an O that was chosen at random, apart from its cell's others", "sites_at_which_a_hop_was_found,_by_charge": {"−1": 7}, "the barrier of the lowest hop found at charge −1 (Cl moves to another place), in eV": {"sites": 7, "mean": {"r²SCAN": 1.77, "HSE06": 1.8, "DD-PBE0": 1.84, "HISS": 1.96, "HSE06, relaxed": 1.8}, "standard_deviation": {"r²SCAN": 0.57, "HSE06": 0.6, "DD-PBE0": 0.63, "HISS": 0.72, "HSE06, relaxed": 0.61}, "least": {"r²SCAN": 0.59, "HSE06": 0.59, "DD-PBE0": 0.6, "HISS": 0.61, "HSE06, relaxed": 0.58}, "most": {"r²SCAN": 2.29, "HSE06": 2.32, "DD-PBE0": 2.35, "HISS": 2.47, "HSE06, relaxed": 2.32}, "HSE06's_mean_by_the_metals": {"Ga": "1.30 at 3 sites", "Ga2": "2.17 at 4 sites"}}, "log10 of the rate per second of the lowest hop found at charge −1 (Cl moves to another place), at 100 °C": {"sites": 7, "mean": {"r²SCAN": -10.9, "HSE06": -11.3, "DD-PBE0": -11.8, "HISS": -13.4, "HSE06, relaxed": -11.3}, "standard_deviation": {"r²SCAN": 7.6, "HSE06": 7.9, "DD-PBE0": 8.1, "HISS": 9.2, "HSE06, relaxed": 7.9}}, "log10 of the rate per second of the lowest hop found at charge −1 (Cl moves to another place), at 250 °C": {"sites": 7, "mean": {"r²SCAN": -4.1, "HSE06": -4.3, "DD-PBE0": -4.7, "HISS": -5.8, "HSE06, relaxed": -4.3}, "standard_deviation": {"r²SCAN": 5.5, "HSE06": 5.6, "DD-PBE0": 5.8, "HISS": 6.5, "HSE06, relaxed": 5.6}}, "log10 of the rate per second of the lowest hop found at charge −1 (Cl moves to another place), at 400 °C": {"sites": 7, "mean": {"r²SCAN": -0.3, "HSE06": -0.5, "DD-PBE0": -0.8, "HISS": -1.7, "HSE06, relaxed": -0.5}, "standard_deviation": {"r²SCAN": 4.2, "HSE06": 4.3, "DD-PBE0": 4.5, "HISS": 5.0, "HSE06, relaxed": 4.3}}}